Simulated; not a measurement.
{"formula": "Y2MnGa10", "space_group": "I4/mmm", "property": "Bader charges", "method": {"name": "r²SCAN, with Bader's analysis of the density", "program": "our DFT code", "known_error": "In our tests on over 100 crystals, our DFT code's and VASP's mean charges of an element differed by 0.01 e in the median, and by about 0.3 e at most, in perchlorates, where our DFT code's match a calculation with all the electrons."}, "notes": ["Sites are numbered by element in the order of the structure's list, and are given only where an element's atoms differ by 0.05 e or more.", "A Bader charge is not an oxidation state: in a salt it's usually smaller, and in an alloy it also counts how the atoms share the space.", "Our own script averages the atoms' charges, and gives any maximum of the density on a bond between two like atoms of a non-metal or metalloid to those atoms.", "Electrons between the atoms, as in an electride, count as an atom's unless the density has a maximum there.", "The remaining notes are on the crystal's structure and ground state.", "r²SCAN can give a metal moments that are too large, or that the real one lacks, and can choose the wrong order."], "caution": "The crystal's structure or ground state is in some doubt; see the notes after the results.", "values": {"mean_charges_e": {"Y": 1.64, "Mn": 0.16, "Ga": -0.34}, "charges_of_unlike_sites_e": {"Ga1": -0.11, "Ga2": -0.51, "Ga3": -0.75, "Ga4": -0.18}, "mean_basin_volumes_Å3": {"Y": 17.3, "Mn": 13.6, "Ga": 19.4}}, "structure": {"cell": {"a": 4.192, "c": 27.532}, "sites": [["Y", "4e", 0, 0, 0.14], ["Mn", "2a", 0, 0, 0], ["Ga", "4d", 0, 0.5, 0.25], ["Ga", "4e", 0, 0, 0.3037], ["Ga", "4e", 0, 0, 0.3907], ["Ga", "8g", 0, 0.5, 0.0522]], "relaxed_in": "r²SCAN", "starting_structure": "a guess, made by putting other elements into a known structure and scaling its cell"}, "ground_state": {"method": "r²SCAN", "program": "our DFT code", "energy_above_hull_meV_per_atom": 71, "magnetic_order": "ferromagnetic", "kind_of_order_is_decided_in_this_method": false}, "notes_on_the_results": {"notes": ["The remaining notes are on the crystal's structure and ground state.", "The magnetic order is undecided, since the lowest states are too close to rank with confidence."]}, "run_times": {"this_property": ["Our DFT code, r²SCAN single point with Bader charges (13 atoms, 400 k-points, spin-polarised): 26 s on 16 vCPUs (AMD EPYC)."]}}